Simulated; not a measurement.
{"formula": "Ba2YO3Br", "space_group": "P4/nmm", "property": "effective masses", "method": {"name": "r²SCAN without spin–orbit coupling or phonons, as the bare bands' conductivity masses, averaged over each edge's carriers at 300 K", "program": "The DFT code and BoltzTraP2 26.3.1", "known_error": "In our tests against HSE06 with spin–orbit coupling, r²SCAN's mean masses were 8% off for the electrons of 12 semiconductors and 13% off for the holes of nine, which were mostly too light."}, "notes": ["A carrier's mass is the harmonic mean over directions.", "The distance to the next band is the least at one k-point, among the states within 0.1 eV of the edge.", "The remaining notes are on the crystal's structure and ground state.", "The gap in r²SCAN is typically 20 to 30% too narrow, by our tests."], "values": {"electron_mass_mₑ": 0.77, "electron_masses_by_direction_mₑ": {"in the ab plane": 0.54, "along c": 5.1}, "electron_density_of_states_mass_mₑ": 0.88, "effective_density_of_conduction_states_at_300_K_per_cm3": 2.1e+19, "conduction_bottom_at": "Γ", "distance_to_the_next_conduction_band_eV": 0.49, "hole_mass_mₑ": 1.8, "hole_masses_by_direction_mₑ": {"in the ab plane": 1.2, "along c": 26}, "hole_density_of_states_mass_mₑ": 3.9, "effective_density_of_valence_states_at_300_K_per_cm3": 1.9e+20, "valence_top_at": "Γ", "distance_to_the_next_valence_band_eV": 0.0}, "structure": {"origin_choice": 2, "cell": {"a": 4.42, "c": 15.29}, "sites": [["Ba", "2c", 0.25, 0.25, 0.092], ["Ba", "2c", 0.25, 0.25, 0.3411], ["Y", "2c", 0.25, 0.25, 0.7888], ["O", "2c", 0.25, 0.25, 0.9289], ["O", "4f", 0.75, 0.25, 0.233], ["Br", "2c", 0.25, 0.25, 0.5769]], "relaxed_in": "r²SCAN", "starting_structure": "a guess, made by putting other elements into another crystal's structure, and relaxing or resizing it with learned potentials"}, "ground_state": {"method": "r²SCAN", "program": "dft", "energy_above_hull_meV_per_atom": 0, "magnetic_order": "none"}, "notes_on_the_results": {"notes": ["Two bands meet at the valence top, to within 5 meV."]}, "run_times": {"this_property": ["r²SCAN single point with band energies (14 atoms, 32 k-points, bands at 30 k-points): 11 s on 4 vCPUs (Intel Xeon).", "r²SCAN single point with band energies, 4 runs (14 atoms, 32 k-points): from 10 s (bands at 89 k-points) to 18 s (bands at 320 k-points) on 16 vCPUs, summing to 55 s.", "BoltzTraP2, band interpolation and Boltzmann transport (14 atoms, 8 bands, 202 irreducible k-points): 4 s on 4 vCPUs (Intel Xeon).", "Together these used 16 vCPU-minutes."]}}